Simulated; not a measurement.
{"property": "how strain changes a point defect's energies", "host": "4H-SiC", "formula": "SiC", "defect": "Sc on a site of Si paired with an interstitial O", "symbol": "Sc_Si–O_i", "method": "Plane-wave PAW DFT, in a supercell of 400 sites with one k-point at Γ, Gaussian smearing of 0.01 eV and no symmetry, at 0 K and without vibrations, dispersion or spin–orbit coupling. Each charge starts from its own lowest site, structure and spin, which a search of many sites, rebonded shapes and random moves had found in r²SCAN and HSE06, without strain and with an older build. At the charge -1 the start is instead a lower state that another HSE06 run had found. HSE06 relaxed the atoms to 0.005 eV/Å without strain, and to 0.01 at each strain of the series. DD-r²SCAN and r²SCAN each moved the atoms again, without strain. Each method has its own lattice and elastic constants, and its cutoff's middle is 510 eV in HSE06, 570 eV in DD-r²SCAN and 570 eV in r²SCAN. DD-r²SCAN is a dielectric-dependent global hybrid on r²SCAN, whose 15.1% of exact exchange is the inverse of r²SCAN's optical permittivity. G₀W₀ gives only the slope of the host's gap, on r²SCAN's orbitals and lattice and among 6×6×2 k-points. Each relaxed cell was searched for lower electronic states, with an open shell's net spin held. A strained one starts from the unstrained structure and magnetic order, so another form may come lower under strain. Dipoles come from the stress less the perfect supercell's, averaged over the defect's own symmetry. Charged formation energies have Kumagai and Oba's correction, with r²SCAN's static permittivity and its slope in the strain. Their dipoles take the band edge's own slope, in place of the program's estimated offset.", "known_error": "Against measurements, and as a share of their mean size, HSE06 missed the volumes of 12 dopants in Si, Ge, GaAs and diamond by 20% on average, the pressure shifts of 16 levels in Si, Ge, GaAs and InP by 19%, and the traceless dipoles of 6 defects in Si and diamond by 26%, with every clear sign right. Most of those levels' shifts are largely the band's own. No other host was checked, and so no oxide or nitride.", "definitions": "Strain and stress are positive in tension. The conventional cell's a lies along x and its b in the plane of x and y, and tensors are listed as xx, yy, zz, yz, xz and xy. The elastic dipole is minus the formation energy's slope in the strain, with the atoms' chemical potentials fixed. The relaxation volume is that energy's slope in the pressure, where 1 Å³ is 6.24 meV/GPa. It's the crystal's change of volume at a fixed number of sites. An atom's listed neighbours are only its nearest, and may leave out bonds that are over about a tenth longer. A charged defect's values depend on where its electrons go, and have the Fermi level tied to the valence band's top unless they name the conduction band. Where a strain splits either edge, dipoles and slopes take its mean, while the series takes the highest valence state and the lowest conduction one. Under biaxial strain the crystal is a film on the named plane with a free face, and under uniaxial stress a bar along the named direction with free sides, both by linear elasticity. Slopes are for the printed orientation under each equivalent plane or direction. The series takes at each sign the one that lowers the energy most, as if the defect could turn. Each charge is oriented and turned by itself, so the difference of two charges' printed slopes needn't be a level's. The values hold only for the printed form and its copies under the host's symmetry. Any form on an unlike site or along an unlike bond (basal instead of along c, or the reverse) wasn't strained, though it can lie close in energy and have slopes of the other sign.", "notes": ["At the charge +1: Another spin lay close in the search, so the spin is uncertain.", "By the search and further runs it can also take the charge -3, at which it wasn't strained."], "host_crystal": {"space_group": "P6_3mc", "a_b_c_Å": {"HSE06": [3.073, 3.073, 10.056], "DD-r²SCAN": [3.069, 3.069, 10.048], "r²SCAN": [3.078, 3.078, 10.077]}, "volume_per_atom_Å3": {"HSE06": 10.28, "DD-r²SCAN": 10.25, "r²SCAN": 10.33}, "bulk_modulus_GPa": {"HSE06": 232, "DD-r²SCAN": 235, "r²SCAN": 227}, "elastic_constants_in_HSE06_GPa": {"C11": 528, "C12": 115, "C13": 57, "C33": 577, "C44": 171, "C66": 207}, "band_gap_eV": {"HSE06": 3.15, "DD-r²SCAN": 3.51, "r²SCAN": 2.61}, "gap_under_pressure_meV_per_GPa": {"HSE06": 2.3, "DD-r²SCAN": 3.0, "r²SCAN": 2.3, "G₀W₀": 4.4}, "dipole_to_add_per_unit_charge_for_the_conduction_band_in_HSE06_eV": [-2.6, -2.6, 6.8, 0.0, 0.0, 0.0]}, "states": [{"charge": 1, "net_spin_μB": 2, "structure_in_HSE06": {"point_group_within_0.04_Å": "1", "in_words": "One Sc has 1 O at 2.03 Å, 3 C at 2.07 to 2.13 Å, 1 C at 2.47 Å, 1 C at 2.62 Å and 3 Si at 2.84 to 2.86 Å, and lies 0.41 Å from a site of Si, which in the perfect crystal has 4 neighbours at a mean 1.88 Å. One O lies between the sites, with 1 C at 1.36 Å, 1 Si at 1.67 Å and 1 Sc at 2.03 Å. The host's other largest moves are C by 0.47 Å, C by 0.43 Å and Si by 0.35 Å. The largest moments, in μB, are 0.47 on C, 0.41 on C, 0.20 on Sc and 0.11 on O.", "nearest_atoms_Å": ["Sc -0.31 -0.20 -0.95", "O 0.31 0.20 0.95", "C -0.74 -0.50 1.47", "Si 1.49 0.78 1.98", "C 1.42 -1.30 -1.25", "C -2.08 -1.29 -1.21", "C -0.34 1.91 -1.29", "C -0.34 -0.27 -3.57", "Si -0.34 1.60 -3.14", "Si 1.28 -1.21 -3.08", "Si -1.96 -1.21 -3.06"]}, "Bader_charges_and_volumes_in_HSE06": "Sc +1.80 e and 8.9 Å³; O -1.46 e and 10.0 Å³; the perfect host's C -2.87 e and 16.3 Å³; the perfect host's Si +2.87 e and 4.3 Å³", "elastic_dipole_eV": {"HSE06": [39.0, 31.3, 6.9, -1.4, -1.3, 6.9], "DD-r²SCAN": [39.7, 31.9, 6.9, -1.4, -1.3, 7.2], "r²SCAN": [39.2, 31.3, 6.2, -1.1, -1.3, 6.7]}, "relaxation_volume_Å3": {"HSE06": 17.7, "DD-r²SCAN": 17.8, "r²SCAN": 18.0}, "relaxation_volume_with_the_Fermi_level_at_the_conduction_band_Å3": {"HSE06": 18.0, "DD-r²SCAN": 18.2, "r²SCAN": 18.3}, "slopes_of_the_formation_energy": {"meV_per_%_of_biaxial_strain": {"(0 0 1)": {"HSE06": -689, "DD-r²SCAN": -704, "r²SCAN": -695}}, "meV_per_%_of_strain_under_uniaxial_stress": {"[1 0 0]": {"HSE06": -319, "DD-r²SCAN": -327, "r²SCAN": -325}, "[1 1 0]": {"HSE06": -322, "DD-r²SCAN": -333, "r²SCAN": -324}, "[0 1 0]": {"HSE06": -177, "DD-r²SCAN": -182, "r²SCAN": -184}}}}, {"charge": 0, "net_spin_μB": 1, "structure_in_HSE06": {"point_group_within_0.04_Å": "m", "in_words": "One Sc has 1 O at 2.03 Å, 3 C at 2.08 to 2.10 Å, 1 C at 2.42 Å and 3 Si at 2.90 Å, and lies 0.30 Å from a site of Si, which in the perfect crystal has 4 neighbours at a mean 1.88 Å. One O lies between the sites, with 1 C at 1.35 Å, 1 Si at 1.65 Å and 1 Sc at 2.03 Å. One C has 1 O at 1.35 Å and 2 Si at 1.83 Å, and lies 0.50 Å from a site of C, which in the perfect crystal has 4 neighbours at a mean 1.88 Å. The host's other largest moves are Si by 0.37 Å. The largest moments, in μB, are 0.47 on C and 0.10 on O.", "nearest_atoms_Å": ["Sc -0.08 -0.04 -1.41", "C -0.51 -0.29 0.95", "O 0.58 0.34 0.46", "Si 1.75 1.01 1.43", "Si -1.84 0.85 1.45", "Si -0.18 -2.02 1.45", "C -0.09 2.00 -1.83", "C 1.68 -1.08 -1.83", "C -1.86 -1.08 -1.79", "Si -0.10 1.80 -3.65", "Si 1.51 -0.98 -3.65", "Si -1.70 -0.98 -3.63"]}, "Bader_charges_and_volumes_in_HSE06": "Sc +1.81 e and 8.8 Å³; O -1.47 e and 10.0 Å³; C -0.94 e and 11.5 Å³", "elastic_dipole_eV": {"HSE06": [39.7, 30.8, 10.7, -0.5, -0.9, 7.7], "DD-r²SCAN": [40.6, 31.4, 10.7, -0.5, -0.9, 8.0], "r²SCAN": [39.7, 30.6, 10.0, -0.5, -0.9, 7.9]}, "relaxation_volume_Å3": {"HSE06": 18.6, "DD-r²SCAN": 18.7, "r²SCAN": 18.8}, "slopes_of_the_formation_energy": {"meV_per_%_of_biaxial_strain": {"(0 0 1)": {"HSE06": -684, "DD-r²SCAN": -701, "r²SCAN": -685}}, "meV_per_%_of_strain_under_uniaxial_stress": {"[1 0 0], [1 1 0]": {"HSE06": -325, "DD-r²SCAN": -335, "r²SCAN": -329}, "[0 1 0]": {"HSE06": -163, "DD-r²SCAN": -169, "r²SCAN": -164}}}}, {"charge": -1, "net_spin_μB": 0, "structure_in_HSE06": {"point_group_within_0.1_Å": "m", "in_words": "One Sc has 4 C at 2.13 to 2.21 Å, 1 O at 2.17 Å and 1 Si at 3.02 Å, and lies 0.23 Å from a site of Si, which in the perfect crystal has 4 neighbours at a mean 1.88 Å. One O lies between the sites, with 1 C at 1.41 Å and 1 Si at 1.61 Å. The host's other largest moves are Si by 0.50 Å, C by 0.49 Å and C by 0.43 Å.", "nearest_atoms_Å": ["Sc 0.22 0.13 1.05", "O -0.22 -0.13 -1.05", "C 0.69 0.40 -1.99", "Si -1.61 -0.93 -1.10", "C 0.35 2.19 0.52", "C 2.07 -0.79 0.52", "C -1.63 -0.94 0.70", "C 0.31 0.18 3.26"]}, "Bader_charges_and_volumes_in_HSE06": "Sc +1.85 e and 8.9 Å³; O -1.48 e and 10.0 Å³", "elastic_dipole_eV": {"HSE06": [39.4, 27.1, 19.7, -3.8, -6.5, 10.7], "DD-r²SCAN": [40.3, 27.5, 19.9, -3.9, -6.7, 11.1], "r²SCAN": [39.0, 26.5, 19.4, -3.8, -6.5, 10.9]}, "relaxation_volume_Å3": {"HSE06": 19.8, "DD-r²SCAN": 19.9, "r²SCAN": 19.9}, "relaxation_volume_with_the_Fermi_level_at_the_conduction_band_Å3": {"HSE06": 19.4, "DD-r²SCAN": 19.4, "r²SCAN": 19.6}, "slopes_of_the_formation_energy": {"meV_per_%_of_biaxial_strain": {"(0 0 1)": {"HSE06": -626, "DD-r²SCAN": -642, "r²SCAN": -621}}, "meV_per_%_of_strain_under_uniaxial_stress": {"[1 0 0], [1 1 0]": {"HSE06": -322, "DD-r²SCAN": -333, "r²SCAN": -324}, "[0 1 0]": {"HSE06": -99, "DD-r²SCAN": -102, "r²SCAN": -98}}}}], "levels": [{"transition": "(+1/0)", "above_the_valence_band_eV": {"HSE06": 0.31, "DD-r²SCAN": 0.47, "r²SCAN": 0.08}, "growth_of_its_distance_from_the_valence_band_meV_per_GPa": {"HSE06": 6, "DD-r²SCAN": 6, "r²SCAN": 5}, "growth_of_its_distance_from_the_conduction_band_meV_per_GPa": {"HSE06": -4, "DD-r²SCAN": -3, "r²SCAN": -3}}, {"transition": "(0/-1)", "above_the_valence_band_eV": {"HSE06": 1.02, "DD-r²SCAN": 1.21, "r²SCAN": 0.7}, "growth_of_its_distance_from_the_valence_band_meV_per_GPa": {"HSE06": 7, "DD-r²SCAN": 7, "r²SCAN": 7}, "growth_of_its_distance_from_the_conduction_band_meV_per_GPa": {"HSE06": -5, "DD-r²SCAN": -4, "r²SCAN": -5}}], "agreement_of_the_methods": "Each of the defect's volumes and slopes has 3 methods. Of the 18 that aren't close to zero, they agree on every sign, and their range is a median 3% of the largest size. They agree on the order of the charges' volumes.", "series_in_HSE06": {"hydrostatic_pressure": {"volume_change_%": [-1.5, 0.0, 1.5], "pressure_GPa": [3.6, 0.0, -3.38], "band_gap_eV": [3.153, 3.146, 3.138], "charge_+1": {"change_in_formation_energy_meV": [389, 0, -379], "the_same_at_the_conduction_band_meV": [396, 0, -387], "mean_distance_from_Sc_to_its_1_nearest_O_Å": [2.024, 2.033, 2.042], "mean_distance_from_O_to_its_1_nearest_C_Å": [1.358, 1.36, 1.362]}, "charge_0": {"change_in_formation_energy_meV": [410, 0, -400], "mean_distance_from_Sc_to_its_1_nearest_O_Å": [2.02, 2.027, 2.035], "mean_distance_from_O_to_its_1_nearest_C_Å": [1.35, 1.352, 1.355]}, "charge_-1": {"change_in_formation_energy_meV": [435, 0, -425], "mean_distance_from_Sc_to_its_4_nearest_C_Å": [2.146, 2.157, 2.169], "mean_distance_from_O_to_its_1_nearest_C_Å": [1.407, 1.41, 1.413]}, "(+1/0)_above_the_valence_band_eV": [0.327, 0.305, 0.284], "(0/-1)_above_the_valence_band_eV": [1.044, 1.019, 0.994]}, "biaxial_strain_on_(0 0 1)": {"strain_%": [-2.0, -1.0, 0.0, 1.0, 2.0], "stress_GPa": [-13.7, -6.58, 0.0, 6.06, 11.62], "volume_change_per_unit_strain": 1.8, "band_gap_eV": [2.986, 3.073, 3.146, 3.145, 3.042], "rise_of_the_valence_top_beyond_its_mean_slope_meV": [13, 3, 0, 64, 161], "charge_+1": {"change_in_formation_energy_meV": [1408, 697, 0, -621, -1195], "the_same_at_the_conduction_band_meV": [1248, 624, 0, -622, -1299], "mean_distance_from_Sc_to_its_1_nearest_O_Å": [1.998, 2.016, 2.033, 2.049, 2.064], "mean_distance_from_O_to_its_1_nearest_C_Å": [1.353, 1.357, 1.36, 1.363, 1.367]}, "charge_0": {"change_in_formation_energy_meV": [1383, 689, 0, -679, -1344], "mean_distance_from_Sc_to_its_1_nearest_O_Å": [1.984, 2.006, 2.027, 2.048, 2.068], "mean_distance_from_O_to_its_1_nearest_C_Å": [1.345, 1.349, 1.352, 1.356, 1.359]}, "charge_-1": {"change_in_formation_energy_meV": [1261, 629, 0, -682, -1384], "mean_distance_from_Sc_to_its_4_nearest_C_Å": [2.127, 2.142, 2.157, 2.172, 2.188], "mean_distance_from_O_to_its_1_nearest_C_Å": [1.407, 1.408, 1.41, 1.412, 1.414]}, "(+1/0)_above_the_valence_band_eV": [0.28, 0.297, 0.305, 0.247, 0.157], "(0/-1)_above_the_valence_band_eV": [0.897, 0.959, 1.019, 1.015, 0.979]}, "uniaxial_stress_along_[1 0 0]_unless_another_is_named": {"strain_%": [-1.0, 0.0, 1.0], "stress_GPa": [-5.12, 0.0, 4.87], "volume_change_per_unit_strain": 0.71, "band_gap_eV": [3.04, 3.146, 3.069], "rise_of_the_valence_top_beyond_its_mean_slope_meV": [55, 0, 50], "charge_+1": {"direction": ["[0 1 0]", null, "[1 1 0]"], "change_in_formation_energy_meV": [223, 0, -278], "the_same_at_the_conduction_band_meV": [117, 0, -355], "mean_distance_from_Sc_to_its_1_nearest_O_Å": [2.032, 2.033, 2.043], "mean_distance_from_O_to_its_1_nearest_C_Å": [1.358, 1.36, 1.361]}, "charge_0": {"direction": ["[0 1 0]", null, "[1 0 0]"], "change_in_formation_energy_meV": [157, 0, -327], "mean_distance_from_Sc_to_its_1_nearest_O_Å": [2.023, 2.027, 2.038], "mean_distance_from_O_to_its_1_nearest_C_Å": [1.35, 1.352, 1.354]}, "charge_-1": {"direction": ["[0 1 0]", null, "[1 0 0]"], "change_in_formation_energy_meV": [40, 0, -374], "mean_distance_from_Sc_to_its_4_nearest_C_Å": [2.151, 2.157, 2.163], "mean_distance_from_O_to_its_1_nearest_C_Å": [1.41, 1.41, 1.411]}, "(+1/0)_above_the_valence_band_eV": [0.24, 0.305, 0.255], "(0/-1)_above_the_valence_band_eV": [0.901, 1.019, 0.973]}}, "run_times": ["HSE06 relaxation and search for lower states of the perfect supercell, in the DFT code (400 atoms): 40 s on one H200.", "HSE06 relaxation and search for lower states, in the DFT code, 3 runs (401 atoms): 46 to 48 s each on one H100.", "HSE06 relaxations and searches for lower states under strain of the perfect supercell, in the DFT code, 3 runs (400 atoms): 72 to 78 s each on one H200.", "HSE06 relaxations and searches for lower states under strain of the perfect supercell, in the DFT code, 2 runs (400 atoms): 73 to 140 s each on one H100.", "HSE06 relaxations and searches for lower states under strain, in the DFT code, 3 runs (401 atoms): 291 to 367 s each on one H100.", "DD-r²SCAN relaxation and search for lower states of the perfect supercell, in the DFT code (400 atoms): 55 s on one H200.", "DD-r²SCAN relaxation and search for lower states, in the DFT code, 3 runs (401 atoms): 58 to 67 s each on one H100.", "r²SCAN relaxation and search for lower states of the perfect supercell, in the DFT code (400 atoms): 135 s on 16 vCPUs (AMD EPYC).", "r²SCAN relaxation and search for lower states, in the DFT code, 3 runs (401 atoms): 370 to 692 s each on 16 vCPUs (AMD EPYC 9755, Intel Xeon 6975P-C)."]}